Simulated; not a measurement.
{"series": "W at the Σ5 (310)[001] symmetric tilt boundary of fcc metals", "what_changes": "the host", "about": "These values are gathered from the members' own records, and the series may have further members that aren't given here. A pair of members is compared in the methods that have both. The methods disagree on it if two put it in opposite orders, each by more than any stated margin, and it's otherwise too close to tell if one is within that margin. Signs are counted likewise. A percentage is null where the mean size is within the margin. Agreement between methods doesn't show that they're right.", "quantities": [{"quantity": "segregation energy, in eV: the guest's lowest form at the boundary less its lowest in the bulk, so negative where it's bound", "methods_and_checks": [{"for": ["Ni"], "about": "In our tests on 14 cases in metals, twice the area moved the lowest segregation energy by 0.04 eV on average (6% of the mean size, and at most 0.20 eV), and the change in the work of separation by 0.05 eV on average (5% of the mean size, and at most 0.39 eV). Harder searches on other potentials found a form over 0.05 eV lower, in the bulk or at the boundary, in none of 40 random cases, and on the faces in 1 of 40. This sort missed its lab check, of segregation energies in metals. Differences between guests' enthalpies in one metal were off by 0.43 eV, or 139% of their measured size. The median of three of our higher-energy boundaries stood for a polycrystal. Ours is the lowest site's energy at 0 K, while a measurement is made hot, and averages over many sites."}, {"for": ["Cu", "Rh", "Ir"], "about": "r²SCAN relaxations, from a learned potential's search, with the other methods as single points on those structures, scaled to their own lattices. They're at 0 K, with one guest in a small periodic cell. In our tests on 14 cases in metals, twice the area moved the lowest segregation energy by 0.04 eV on average (6% of the mean size, and at most 0.20 eV), and the change in the work of separation by 0.05 eV on average (5% of the mean size, and at most 0.39 eV). Harder searches on other potentials found a form over 0.05 eV lower, in the bulk or at the boundary, in none of 40 random cases, and on the faces in 1 of 40. This sort missed its lab check, of segregation energies in metals. Differences between guests' enthalpies in one metal were off by 0.43 eV, or 139% of their measured size. The median of three of our higher-energy boundaries stood for a polycrystal. Ours is the lowest site's energy at 0 K, while a measurement is made hot, and averages over many sites."}], "members": [{"member": "Ni"}, {"member": "Cu", "r²SCAN": -0.72, "PBEsol": -0.72, "RPBE": -0.45}, {"member": "Rh", "r²SCAN": -0.23, "PBEsol": -0.22, "RPBE": -0.2}, {"member": "Ir", "r²SCAN": -0.32, "PBEsol": -0.31, "RPBE": -0.29}]}, {"quantity": "change in the ideal work of separation, in eV for each guest, when the boundary is parted into two free faces, with the guest in its lowest form on or just under either face", "methods_and_checks": ["r²SCAN relaxations, from a learned potential's search, with the other methods as single points on those structures, scaled to their own lattices. They're at 0 K, with one guest in a small periodic cell. In our tests on 14 cases in metals, twice the area moved the lowest segregation energy by 0.04 eV on average (6% of the mean size, and at most 0.20 eV), and the change in the work of separation by 0.05 eV on average (5% of the mean size, and at most 0.39 eV). Harder searches on other potentials found a form over 0.05 eV lower, in the bulk or at the boundary, in none of 40 random cases, and on the faces in 1 of 40. This sort passed its lab check, of the sign of a guest's effect on cohesion in metals. Most of those measurements are loose, and the size of the change is unchecked."], "members": [{"member": "Cu", "r²SCAN": 0.32, "PBEsol": 0.33, "RPBE": 0.08}, {"member": "Rh", "r²SCAN": -0.14, "PBEsol": -0.14, "RPBE": -0.14}, {"member": "Ir", "r²SCAN": 0.01, "PBEsol": 0.02, "RPBE": 0.01}], "agreement": {"margin": 0.05, "all methods": {"on_each_member's_sign": {"agree": 2, "disagree": 0, "too_close_to_tell": 1}, "on_each_pair's_order": {"agree": 3, "disagree": 0}}, "PBEsol against r²SCAN": {"on_each_member's_sign": {"agree": 2, "disagree": 0, "too_close_to_tell": 1}, "on_each_pair's_order": {"agree": 3, "disagree": 0}, "mean_difference": 0.00667, "mean_absolute_difference_as_percent_of_the_mean_size": 4.3, "mean_absolute_difference_in_changes_between_members_as_percent_of_their_mean_size": 2.2}, "RPBE against r²SCAN": {"on_each_member's_sign": {"agree": 2, "disagree": 0, "too_close_to_tell": 1}, "on_each_pair's_order": {"agree": 3, "disagree": 0}, "mean_difference": -0.08, "mean_absolute_difference_as_percent_of_the_mean_size": 51.1, "mean_absolute_difference_in_changes_between_members_as_percent_of_their_mean_size": 52.2}}}]}